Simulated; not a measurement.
{"material": "Fd-3m TiW(110) [bcc (110)] on F-43m ZnS(110)", "family": "metals on semiconductors and insulators", "design": {"substrate": "ZnS", "film": "TiW", "fit": 1}, "method": "One abrupt interface between two stoichiometric slabs in vacuum, at 0 K, with the film strained to the substrate. Indices are on the axes of each space group's standard setting. Each crystal was relaxed beforehand in r²SCAN+rVV10 in VASP. The learned potential PET-MAD ranked its faces and endings, and with D3 chose the arrangement, and but for magnetic metals and some other magnets set the film's thinning and inner displacements and each slab's far face, which DFT holds as they are. r²SCAN+rVV10 in our DFT code (PAW, 480 eV, dipole correction) relaxed up to 6 Å on each side of the interface, and the same atoms of each slab alone, for up to three pairs of endings. The values are those of the pair with the highest work of separation less the cost of its two cuts, which is the potential's less what the bare slabs gain in DFT. Band edges are those of the unstrained bulk crystals in HSE06, plus any spin–orbit shift from r²SCAN in VASP, lined up by the atoms' potentials in each slab's middle, and followed to the interface along any field there.", "check_against_measurements": {"summary": "The barriers were compared with published measurements on 249 pairs, whatever face was measured and with a pair's two barriers related by its measured gap, and were 0.45 eV off for electrons and 0.53 for holes (root mean square), with the largest misses on wide gaps. Their differences between two substrates under one metal beat predicting none, though for electrons only narrowly without the gaps of over 5 eV, but those between two metals on one substrate didn't: they were 0.44 eV off against 0.38, though 70% of those measured at 0.2 eV or more had the right sign. The works were compared with those of 62 pairs, mostly from liquid drops on ceramics or glass and then raised by 28% (the median by which the solid metals' calculated surface energies exceed their liquids' measured surface tensions), and were 0.76 J/m² too high on average, most of all on nitrides, SiC and diamond, and their differences were worse than predicting none (1.04 against 0.54 J/m²). The dipole is unchecked. Where two metals' barriers were calculated to differ by 0.65 eV or more, the measured difference was typically a third of that, so a ranking of metals is the calculation's, and may not hold in real contacts. The 25 electron barriers that were calculated at 0.6 eV or less, with 1.5 eV or more for holes, were 0.5 eV too low on average. About a fifth of the library was added after this comparison: most of its magnets, ordered alloys and semimetals, every crystal of over 24 atoms, and those with Pr, Nd or a noble gas. Eleven electron barriers with those metals, seven of them Cr's, were then 0.77 eV off, or 0.43 without Cr on BN, which was 2.2 eV too low. Three more were stopped unfinished.", "properties": {"electron barrier": {"bar": "missed, with an error in a change of substrate of 0.63 eV, against a bar of 0.40 and 1.31 for predicting no change", "least_change_taken_as_resolved": "0.65 eV"}, "hole barrier": {"bar": "missed, with an error in a change of substrate of 0.80 eV, against a bar of 0.40 and 1.71 for predicting no change", "least_change_taken_as_resolved": "0.8 eV"}}, "failed": {"a barrier's change between two metals on one substrate": "an error of 0.44 eV, against a bar of 0.40 and 0.38 for predicting no change", "work of separation": "an error in a change of 1.04 J/m², against a bar of 0.45 and 0.54 for predicting no change"}}, "known_limit": "Against measurements of liquid metals on crystals with a gap, this method's works of separation did worse than predicting no change. They are those of ideal, clean faces, and can be many times the measured ones, above all on diamond, SiC and nitrides. Our DFT code often warns that a k-mesh, which is shifted off Γ, lacks the crystal's symmetry. For 107 bulk crystals with that warning, the HSE06 gaps were within 0.1 eV of VASP's. Its effect on the slabs is untested.", "warnings": ["TiW is a small ordered cell, which stands for a crystal whose mixed atoms are usually disordered.", "Nothing tests how far the two crystals would react in time, or whether this interface could be grown. Other faces, endings or oxygen contents can give very different values."], "caution": "Some of these results are doubtful; see the notes after them.", "substrate": {"formula": "ZnS", "space_group": "F-43m", "lattice_lengths_A": [5.37, 5.37, 5.37], "face": "(110)", "cells_in_the_ending": 1, "outer_planes_before_relaxing": "ZnS, ZnS at 1.9 Å", "on_the_relaxed_bare_face": "each element's outermost atom lies at a depth of 0.0 Å for S and 0.6 Å for Zn", "hse06_gap_eV": 3.4, "r2scan_rvv10_gap_without_spin_orbit_coupling_eV": 2.7, "spin_orbit_coupling_included": true, "bare_ionisation_energy_eV": 6.79, "bare_electron_affinity_eV": 3.39}, "film": {"formula": "TiW", "space_group": "Fd-3m", "lattice_lengths_A": [6.341, 6.341, 6.341], "face": "(110)", "cells_in_the_ending": 1, "outer_planes_before_relaxing": "Ti₂W₂, Ti₂W₂ at 2.2 Å", "on_the_relaxed_bare_face": "each element's outermost atom lies at a depth of 0.0 Å for Ti and 0.1 Å for W", "note": "The lattice lengths are the unstrained crystal's, and the bare levels the strained film's.", "bare_work_function_eV": 4.6}, "fit": "2 cells of TiW(110) on 3 of ZnS(110), with [001] along [1-1-2], in 61.2 Å² and 108 atoms; the film is strained by +3.7% and +3.7% in the plane and −4.1% along its normal", "values": {"electron_barrier_eV": 0.75, "hole_barrier_eV": 2.65, "work_of_separation_J_per_m2": 2.52, "shortest_distance_across_A": 2.41, "interface_dipole_eV": 0.46}, "standard_errors": {}, "definitions": {"electron_barrier_eV": "The substrate's conduction edge less the Fermi level.", "hole_barrier_eV": "The Fermi level less the substrate's valence edge.", "work_of_separation_J_per_m2": "The energy to part the interface into two relaxed slabs, with the film still strained.", "shortest_distance_across_A": "The shortest distance between an atom of the substrate and one of the film.", "interface_dipole_eV": "How far joining raises the film's levels against the substrate's, from where a common vacuum level puts them."}, "search": ["the learned potential PET-MAD, with D3's dispersion, relaxed 32 placings, and has a work of separation of 2.77 J/m² for this one", "ZnS ends, before relaxing and in one cell of its face, in ZnS, ZnS at 1.9 Å", "TiW ends, before relaxing and in one cell of its face, in Ti₂W₂, Ti₂W₂ at 2.2 Å", "TiW's indices are on its ordered cell's axes, and its (110) is the (110) face of its parent bcc"], "other_endings": [], "bonding": "shortest distance across 2.41 Å (Ti–S, the film's atom first); contacts within 1.17 times their covalent radii and 0.7 Å of both atoms' shortest: Ti–S 9.8 per nm² at 2.41–2.84 Å, W–S 6.5 per nm² at 2.45–2.52 Å, W–Zn 9.8 per nm² at 2.59–3.07 Å, Ti–Zn 6.5 per nm² at 2.59–2.90 Å", "structure": {"cell_A": [[3.798, 5.37, 0.0], [-7.595, 5.37, 0.0], [0.0, 0.0, 43.2]], "symbols": "Zn S Zn S Zn S Zn S Zn S Zn S Zn S Zn S Zn S Zn S Zn S Zn S Zn S Zn S Zn S Zn S Zn S Zn S Zn S Zn S Zn S Zn S Zn S Zn S Zn S Zn S Zn S Zn S Zn S Zn S Ti Ti W W Ti Ti W W Ti Ti W W Ti Ti W W Ti Ti W W Ti Ti W W Ti Ti W W Ti Ti W W Ti Ti W W Ti Ti W W Ti Ti W W Ti Ti W W", "substrate_atoms": 60, "positions_from_the_learned_potential_A": [[-1.9, 8.44, 7.12], [-3.8, 4.12, 6.56], [-3.8, 5.37, 8.5], [-1.9, 6.71, 8.6], [-1.9, 8.07, 10.5], [-3.8, 9.42, 10.46], [-3.8, 5.37, 12.38], [-1.9, 6.71, 12.38], [-1.9, 8.06, 14.27], [-3.8, 4.03, 14.27], [-3.8, 5.37, 16.17], [-1.9, 6.71, 16.17], [-1.9, 8.06, 18.07], [-3.8, 9.4, 18.07], [-3.84, 5.36, 19.94], [-1.92, 6.65, 19.95], [-1.92, 7.88, 21.88], [-3.76, 9.33, 21.77], [-4.61, 4.5, 23.88], [-2.02, 6.97, 24.1], [1.9, 3.07, 7.12], [-3.8, 9.49, 6.56], [-3.8, 10.74, 8.5], [-5.7, 6.71, 8.6], [1.9, 2.7, 10.5], [0.0, 4.05, 10.46], [-3.8, 10.74, 12.38], [-5.7, 6.71, 12.38], [1.9, 2.69, 14.27], [-3.8, 9.4, 14.27], [0.0, 0.0, 16.17], [-5.7, 6.71, 16.17], [-5.7, 8.06, 18.07], [0.0, 4.03, 18.07], [-0.01, 0.02, 19.94], [-5.72, 6.72, 20.01], [-5.69, 8.05, 21.88], [0.09, 4.14, 21.78], [-3.82, 9.96, 23.94], [-5.57, 7.33, 24.18], [-1.9, 3.07, 7.12], [-0.0, 4.12, 6.56], [0.0, 5.37, 8.5], [-1.9, 1.34, 8.6], [-1.9, 2.7, 10.5], [-3.8, 4.05, 10.46], [-0.0, 5.37, 12.38], [1.9, 6.71, 12.38], [-1.9, 2.69, 14.27], [-0.0, 4.03, 14.27], [-0.0, 5.37, 16.17], [1.9, 6.71, 16.17], [-1.9, 2.69, 18.07], [-3.8, 4.03, 18.07], [0.05, 5.44, 19.88], [-1.86, 1.41, 20.04], [-1.84, 2.84, 21.89], [-3.88, 3.96, 21.79], [0.5, 5.11, 23.8], [-1.55, 2.28, 24.15], [-3.75, 10.06, 36.64], [0.96, 4.63, 36.64], [-0.91, 1.98, 36.5], [-5.68, 7.32, 36.5], [0.01, 3.3, 34.48], [-6.61, 6.01, 34.48], [-4.73, 8.67, 34.52], [1.93, 6.01, 34.52], [-3.78, 10.03, 32.33], [0.97, 4.66, 32.33], [-0.93, 1.96, 32.33], [-5.67, 7.35, 32.33], [0.01, 3.3, 30.19], [-6.62, 6.01, 30.19], [-4.74, 8.67, 30.21], [1.93, 6.02, 30.19], [-3.77, 10.05, 28.09], [0.96, 4.63, 28.05], [-0.93, 1.98, 28.0], [-5.68, 7.33, 28.04], [0.01, 3.27, 25.78], [-6.6, 5.99, 25.89], [-4.76, 8.72, 26.01], [1.93, 5.95, 25.87], [0.05, 7.37, 36.64], [-2.84, 7.31, 36.64], [-4.7, 4.67, 36.5], [-1.88, 4.63, 36.5], [-3.79, 5.98, 34.48], [-2.81, 3.33, 34.48], [-0.93, 5.99, 34.52], [-1.87, 8.69, 34.52], [0.02, 7.34, 32.33], [-2.82, 7.35, 32.33], [-4.73, 4.65, 32.33], [-1.87, 4.67, 32.33], [-3.78, 5.99, 30.17], [-2.83, 3.33, 30.15], [-0.94, 5.98, 30.17], [-1.87, 8.7, 30.18], [0.02, 7.34, 28.02], [-2.83, 7.34, 28.02], [-4.72, 4.67, 27.99], [-1.87, 4.65, 27.98], [-3.7, 6.12, 25.74], [-2.89, 3.33, 25.85], [-0.83, 5.95, 25.97], [-1.95, 8.71, 25.89]], "relaxed_positions_A": [[-1.9, 8.44, 7.12], [-3.8, 4.12, 6.56], [-3.8, 5.37, 8.5], [-1.9, 6.71, 8.6], [-1.9, 8.07, 10.5], [-3.8, 9.42, 10.46], [-3.8, 5.37, 12.38], [-1.9, 6.71, 12.38], [-1.9, 8.06, 14.27], [-3.8, 4.03, 14.27], [-3.8, 5.37, 16.17], [-1.9, 6.71, 16.17], [-1.9, 8.06, 18.07], [-3.8, 9.4, 18.07], [-3.85, 5.36, 19.96], [-1.92, 6.65, 19.94], [-1.92, 7.89, 21.88], [-3.78, 9.31, 21.74], [-4.61, 4.58, 23.9], [-2.01, 6.95, 24.08], [1.9, 3.07, 7.12], [-3.8, 9.49, 6.56], [-3.8, 10.74, 8.5], [-5.7, 6.71, 8.6], [1.9, 2.7, 10.5], [0.0, 4.05, 10.46], [-3.8, 10.74, 12.38], [-5.7, 6.71, 12.38], [1.9, 2.69, 14.27], [-3.8, 9.4, 14.27], [0.0, 0.0, 16.17], [-5.7, 6.71, 16.17], [-5.7, 8.06, 18.07], [0.0, 4.03, 18.07], [-0.02, 0.02, 19.95], [-5.72, 6.72, 20.0], [-5.7, 8.03, 21.92], [0.09, 4.14, 21.79], [-3.73, 9.93, 23.92], [-5.59, 7.31, 24.22], [-1.9, 3.07, 7.12], [-0.0, 4.12, 6.56], [0.0, 5.37, 8.5], [-1.9, 1.34, 8.6], [-1.9, 2.7, 10.5], [-3.8, 4.05, 10.46], [0.0, 5.37, 12.38], [1.9, 6.71, 12.38], [-1.9, 2.69, 14.27], [0.0, 4.03, 14.27], [0.0, 5.37, 16.17], [1.9, 6.71, 16.17], [-1.9, 2.69, 18.07], [-3.8, 4.03, 18.07], [0.05, 5.44, 19.9], [-1.87, 1.42, 20.04], [-1.86, 2.85, 21.91], [-3.88, 3.98, 21.8], [0.36, 5.18, 23.79], [-1.5, 2.24, 24.13], [-3.75, 10.05, 36.62], [0.95, 4.62, 36.63], [-0.91, 1.97, 36.49], [-5.68, 7.31, 36.48], [0.01, 3.29, 34.46], [-6.61, 6.01, 34.46], [-4.73, 8.67, 34.51], [1.93, 6.0, 34.51], [-3.78, 10.02, 32.31], [0.97, 4.66, 32.31], [-0.93, 1.96, 32.31], [-5.67, 7.34, 32.31], [0.0, 3.3, 30.18], [-6.62, 6.01, 30.18], [-4.74, 8.67, 30.19], [1.93, 6.03, 30.17], [-3.77, 10.05, 28.09], [0.97, 4.63, 28.04], [-0.93, 1.96, 27.99], [-5.66, 7.34, 28.05], [0.04, 3.27, 25.78], [-6.59, 5.93, 25.92], [-4.74, 8.76, 26.01], [1.91, 5.92, 25.87], [0.05, 7.36, 36.62], [-2.84, 7.3, 36.63], [-4.71, 4.66, 36.49], [-1.89, 4.62, 36.48], [-3.79, 5.97, 34.46], [-2.81, 3.32, 34.46], [-0.93, 5.98, 34.51], [-1.87, 8.68, 34.51], [0.02, 7.33, 32.31], [-2.83, 7.34, 32.31], [-4.73, 4.64, 32.31], [-1.87, 4.66, 32.31], [-3.78, 5.98, 30.16], [-2.82, 3.33, 30.14], [-0.93, 5.98, 30.17], [-1.85, 8.7, 30.17], [0.01, 7.35, 28.01], [-2.82, 7.37, 28.03], [-4.73, 4.68, 27.98], [-1.86, 4.66, 27.99], [-3.68, 6.13, 25.81], [-2.85, 3.32, 25.82], [-0.81, 5.96, 25.99], [-1.94, 8.71, 25.88]], "largest_force_eV_per_A": 0.049}, "notes_on_the_results": {"warnings": ["The crystals have begun to react or mix, and the values include that. These atoms have lost at least half of their shortest bonds to their own crystal, and are bonded to the other: 1 Zn of ZnS (from S to Ti) and 1 S of ZnS (from Zn to Ti)."]}, "run_times": ["structure search with the learned potential PET-MAD and D3 (108 atoms): 156 s on 16 vCPUs (AMD EPYC).", "r²SCAN+rVV10 potentials and edges of a bulk crystal in our DFT code (2 atoms): 4 s on 16 vCPUs (AMD EPYC).", "HSE06 band edges of a bulk crystal in our DFT code (2 atoms): 9 s on 16 vCPUs (Intel Xeon).", "r²SCAN+rVV10 relaxation of a slab in our DFT code, 3 runs (48 to 108 atoms): 33 to 284 s each on 16 vCPUs (AMD EPYC).", "r²SCAN+rVV10 single point of a slab in our DFT code, 3 runs (48 to 108 atoms): 55 to 682 s each on 16 vCPUs (AMD EPYC, Intel Xeon)."]}